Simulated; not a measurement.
{"series": "Pairs of an interstitial H with a defect on a site of B in zinc-blende BN, at the charge 0", "what_changes": "the partner", "about": "These values are gathered from the members' own records, and the series may have further members that aren't given here. A pair of members is compared in the methods that have both. The methods disagree on it if two put it in opposite orders, each by more than any stated margin, and it's otherwise too close to tell if one is within that margin. Signs are counted likewise. A percentage is null where the mean size is within the margin. Agreement between methods doesn't show that they're right.", "quantities": [{"quantity": "the relaxation volume, in Å³", "methods_and_checks": ["Plane-wave PAW DFT, from supercells' stresses, with each method on its own lattice. Against measurements, and as a share of their mean size, HSE06 missed the volumes of 12 dopants in Si, Ge, GaAs and diamond by 20% on average, the pressure shifts of 16 levels in Si, Ge, GaAs and InP by 19%, and the traceless dipoles of 6 defects in Si and diamond by 26%, with every clear sign right. Most of those levels' shifts are largely the band's own. No other host was checked, and so no oxide or nitride."], "members": [{"member": "Be on a site of B", "HSE06": 5.1, "DD-r²SCAN": 5.1, "r²SCAN": 5.2}, {"member": "C on a site of B", "HSE06": 4.8, "DD-r²SCAN": 4.8, "r²SCAN": 4.9}, {"member": "Mg on a site of B", "HSE06": 12.1, "DD-r²SCAN": 12.1, "r²SCAN": 12.4}, {"member": "Si on a site of B", "HSE06": 9.6, "DD-r²SCAN": 9.5, "r²SCAN": 9.7}, {"member": "a vacancy of B", "HSE06": 2.2, "DD-r²SCAN": 2.2, "r²SCAN": 2.3}], "agreement": {"margin": 0.7, "all methods": {"on_each_member's_sign": {"agree": 5, "disagree": 0}, "on_each_pair's_order": {"agree": 9, "disagree": 0, "too_close_to_tell": 1}}, "DD-r²SCAN against HSE06": {"on_each_member's_sign": {"agree": 5, "disagree": 0}, "on_each_pair's_order": {"agree": 9, "disagree": 0, "too_close_to_tell": 1}, "mean_difference": -0.02, "mean_absolute_difference_as_percent_of_the_mean_size": 0.3, "mean_absolute_difference_in_changes_between_members_as_percent_of_their_mean_size": 0.8}, "r²SCAN against HSE06": {"on_each_member's_sign": {"agree": 5, "disagree": 0}, "on_each_pair's_order": {"agree": 9, "disagree": 0, "too_close_to_tell": 1}, "mean_difference": 0.14, "mean_absolute_difference_as_percent_of_the_mean_size": 2.1, "mean_absolute_difference_in_changes_between_members_as_percent_of_their_mean_size": 1.6}}}]}